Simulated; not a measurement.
{"solid": "Pd6P", "about": "A crystal that was calculated as a possible film or rival in conductors' atomic layer deposition. It may be unstable, or no solid at these temperatures. It was relaxed from a database's structure, with no shaking. No other forms were searched, so this needn't be the lowest or the usual one.", "method": "Plane-wave PAW DFT, with no Hubbard U or spin–orbit coupling. rev-vdW-DF2 made the structures, and the other functionals are single points on those. Each energy had a search for lower electronic states, and is extrapolated to no smearing. optB88-vdW is close kin to rev-vdW-DF2, so their agreement shows little, and RPBE has no dispersion, which leaves layered and molecular crystals strained or unbound. Every functional's thermal terms come from rev-vdW-DF2's harmonic phonons (by phonopy), at a fixed volume, with no electronic, magnetic or configurational entropy. Melting, sublimation and other changes of phase are ignored.", "lab_check": "This sort of solid hasn't been checked against measurements here.", "formation_in_eV_an_atom": {"from": "solid Pd and black phosphorus", "static_energy": {"rev-vdW-DF2": -0.299, "r²SCAN+rVV10": -0.325, "optB88-vdW": -0.28, "RPBE": -0.322}, "agreement_on_that": "The methods agree on the sign, and range over 0.04 eV an atom, or 15% of their mean.", "enthalpy_at_298_K": {"rev-vdW-DF2": -0.299, "r²SCAN+rVV10": -0.325, "optB88-vdW": -0.28, "RPBE": -0.322}, "free_energy_at_200_°C": {"rev-vdW-DF2": -0.309, "r²SCAN+rVV10": -0.335, "optB88-vdW": -0.29, "RPBE": -0.331}, "free_energy_at_300_°C": {"rev-vdW-DF2": -0.311, "r²SCAN+rVV10": -0.337, "optB88-vdW": -0.292, "RPBE": -0.333}, "free_energy_at_400_°C": {"rev-vdW-DF2": -0.313, "r²SCAN+rVV10": -0.339, "optB88-vdW": -0.294, "RPBE": -0.335}}, "in_rev-vdW-DF2": {"space_group": "P2_1/c (14)", "volume_in_Å³_an_atom": 15.09, "shortest_distances_in_Å": {"Pd–Pd": 2.749, "P–Pd": 2.268}, "structure": {"cell": {"a_Å": 5.702, "b_Å": 9.551, "c_Å": 8.275, "alpha": 90.0, "beta": 110.324, "gamma": 90.0}, "fractional_positions": "P 0.8770 0.2392 0.2509; P 0.1230 0.7392 0.2491; P 0.1230 0.7608 0.7491; P 0.8770 0.2608 0.7509; Pd 0.5283 0.1328 0.0681; Pd 0.4717 0.6328 0.4319; Pd 0.4717 0.8672 0.9319; Pd 0.5283 0.3672 0.5681; Pd 0.7729 0.8657 0.5679; Pd 0.2271 0.3657 0.9321; Pd 0.2271 0.1343 0.4321; Pd 0.7729 0.6343 0.0679; Pd 0.7116 0.1338 0.4358; Pd 0.2884 0.6338 0.0642; Pd 0.2884 0.8662 0.5642; Pd 0.7116 0.3662 0.9358; Pd 0.8660 0.5793 0.7514; Pd 0.1340 0.0793 0.7486; Pd 0.1340 0.4207 0.2486; Pd 0.8660 0.9207 0.2514; Pd 0.6193 0.4198 0.2518; Pd 0.3807 0.9198 0.2482; Pd 0.3807 0.5802 0.7482; Pd 0.6193 0.0802 0.7518; Pd 0.9580 0.6350 0.4350; Pd 0.0420 0.1350 0.0650; Pd 0.0420 0.3650 0.5650; Pd 0.9580 0.8650 0.9350"}, "phonons": {"atoms_in_the_supercell": 56, "highest_in_cm⁻¹_with_no_LO–TO_splitting": 396, "zero_point_energy_in_eV_an_atom": 0.029, "entropy_at_298_K_in_J/K_a_mole_of_formula_units": 254.0}}, "doubts": ["All four functionals make solid Pd a weak ferromagnet, which the real metal isn't. The energies of formation count from that state."], "run_times": ["rev-vdW-DF2 relaxation of a crystal (28 atoms): 28 s on 16 vCPUs (AMD EPYC).", "rev-vdW-DF2 single point, with a search for lower electronic states (28 atoms): 55 s on 16 vCPUs (AMD EPYC).", "r²SCAN+rVV10 single point, with a search for lower electronic states (28 atoms): 132 s on 16 vCPUs (AMD EPYC).", "optB88-vdW single point, with a search for lower electronic states (28 atoms): 74 s on 16 vCPUs (AMD EPYC).", "RPBE single point, with a search for lower electronic states (28 atoms): 77 s on 16 vCPUs (AMD EPYC).", "rev-vdW-DF2 forces for phonopy's finite displacements, in the DFT code (56 atoms): 747 s on 16 vCPUs (AMD EPYC)."]}